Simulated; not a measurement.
{"formula": "LiNb4O6", "space_group": "Pmmm", "property": "Bader charges", "method": {"name": "r²SCAN, with Bader's analysis of the density", "program": "our DFT code", "known_error": "In our tests on over 100 crystals, our DFT code's and VASP's mean charges of an element differed by 0.01 e in the median, and by about 0.3 e at most, in perchlorates, where our DFT code's match a calculation with all the electrons."}, "notes": ["Sites are numbered by element in the order of the structure's list, and are given only where an element's atoms differ by 0.05 e or more.", "A Bader charge is not an oxidation state: in a salt it's usually smaller, and in an alloy it also counts how the atoms share the space.", "Our own script averages the atoms' charges, and gives any maximum of the density on a bond between two like atoms of a non-metal or metalloid to those atoms.", "Electrons between the atoms, as in an electride, count as an atom's unless the density has a maximum there."], "structure": {"cell": {"a": 4.115, "b": 4.156, "c": 8.244}, "sites": [["Li", "1a", 0, 0, 0], ["Nb", "1c", 0, 0, 0.5], ["Nb", "1h", 0.5, 0.5, 0.5], ["Nb", "2r", 0, 0.5, 0.2436], ["O", "1d", 0.5, 0, 0.5], ["O", "1e", 0, 0.5, 0], ["O", "2q", 0, 0, 0.2416], ["O", "2t", 0.5, 0.5, 0.2478]], "relaxed_in": "r²SCAN", "starting_structure": "a guess, made by putting other elements into another crystal's structure, and relaxing or resizing it with learned potentials"}, "values": {"mean_charges_e": {"Li": 0.91, "Nb": 1.7, "O": -1.29}, "charges_of_unlike_sites_e": {"Nb1": 1.25, "Nb2": 1.29, "Nb3": 2.13, "O1": -1.31, "O2": -1.29, "O3": -1.31, "O4": -1.25}, "mean_basin_volumes_Å3": {"Li": 3.5, "Nb": 12.3, "O": 14.2}}, "ground_state": {"method": "r²SCAN", "program": "our DFT code", "energy_above_hull_meV_per_atom": 101, "magnetic_order": "none"}, "notes_on_the_results": {"notes": ["The basins leave out 2% of the cell, where the density is under 0.001 electrons per bohr³.", "The remaining notes are on the crystal's structure and ground state.", "The crystal's relaxation began in space group Pmm2 with 11 atoms in the primitive cell, and ended within 0.03 Å of the higher symmetry of space group Pmmm."]}, "run_times": {"this_property": ["Our DFT code, r²SCAN single point with Bader charges (11 atoms, 600 k-points): 31 s on 4 vCPUs (AMD EPYC)."]}}